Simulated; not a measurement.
{"material": "Fm-3m NiSi₂(110) on Pna2₁ ZnSiN₂(010)", "family": "metals on semiconductors and insulators", "design": {"substrate": "ZnSiN2", "film": "NiSi2", "fit": 1}, "method": "One abrupt interface between two stoichiometric slabs in vacuum, at 0 K, with the film strained to the substrate. Indices are on the axes of each space group's standard setting. Each crystal was relaxed beforehand in r²SCAN+rVV10 in VASP. The learned potential PET-MAD ranked its faces and endings, and with D3 chose the arrangement, and but for magnetic metals and some other magnets set the film's thinning and inner displacements and each slab's far face, which DFT holds as they are. r²SCAN+rVV10 in our DFT code (PAW, 480 eV, dipole correction) relaxed up to 6 Å on each side of the interface, and the same atoms of each slab alone, for up to three pairs of endings. The values are those of the pair with the highest work of separation less the cost of its two cuts, which is the potential's less what the bare slabs gain in DFT. Band edges are those of the unstrained bulk crystals in HSE06, plus any spin–orbit shift from r²SCAN in VASP, lined up by the atoms' potentials in each slab's middle, and followed to the interface along any field there.", "check_against_measurements": {"summary": "The barriers were compared with published measurements on 249 pairs, whatever face was measured and with a pair's two barriers related by its measured gap, and were 0.45 eV off for electrons and 0.53 for holes (root mean square), with the largest misses on wide gaps. Their differences between two substrates under one metal beat predicting none, though for electrons only narrowly without the gaps of over 5 eV, but those between two metals on one substrate didn't: they were 0.44 eV off against 0.38, though 70% of those measured at 0.2 eV or more had the right sign. The works were compared with those of 62 pairs, mostly from liquid drops on ceramics or glass and then raised by 28% (the median by which the solid metals' calculated surface energies exceed their liquids' measured surface tensions), and were 0.76 J/m² too high on average, most of all on nitrides, SiC and diamond, and their differences were worse than predicting none (1.04 against 0.54 J/m²). The dipole is unchecked. Where two metals' barriers were calculated to differ by 0.65 eV or more, the measured difference was typically a third of that, so a ranking of metals is the calculation's, and may not hold in real contacts. The 25 electron barriers that were calculated at 0.6 eV or less, with 1.5 eV or more for holes, were 0.5 eV too low on average. About a fifth of the library was added after this comparison: most of its magnets, ordered alloys and semimetals, every crystal of over 24 atoms, and those with Pr, Nd or a noble gas. Eleven electron barriers with those metals, seven of them Cr's, were then 0.77 eV off, or 0.43 without Cr on BN, which was 2.2 eV too low. Three more were stopped unfinished.", "properties": {"electron barrier": {"bar": "missed, with an error in a change of substrate of 0.63 eV, against a bar of 0.40 and 1.31 for predicting no change", "least_change_taken_as_resolved": "0.65 eV"}, "hole barrier": {"bar": "missed, with an error in a change of substrate of 0.80 eV, against a bar of 0.40 and 1.71 for predicting no change", "least_change_taken_as_resolved": "0.8 eV"}}, "failed": {"a barrier's change between two metals on one substrate": "an error of 0.44 eV, against a bar of 0.40 and 0.38 for predicting no change", "work of separation": "an error in a change of 1.04 J/m², against a bar of 0.45 and 0.54 for predicting no change"}}, "known_limit": "Against measurements of liquid metals on crystals with a gap, this method's works of separation did worse than predicting no change. They are those of ideal, clean faces, and can be many times the measured ones, above all on diamond, SiC and nitrides.", "warnings": ["Nothing tests how far the two crystals would react in time, or whether this interface could be grown. Other faces, endings or oxygen contents can give very different values."], "substrate": {"formula": "ZnSiN2", "space_group": "Pna2_1", "lattice_lengths_A": [5.229, 6.244, 5.019], "face": "(010)", "cells_in_the_ending": 1, "outer_planes_before_relaxing": "ZnSiN, N at 0.3 Å, ZnSiN at 1.7 Å, N at 1.9 Å", "on_the_relaxed_bare_face": "each element's outermost atom lies at a depth of 0.0 Å for N, 0.3 Å for Zn and 0.5 Å for Si", "hse06_gap_eV": 4.88, "r2scan_rvv10_gap_without_spin_orbit_coupling_eV": 3.86, "spin_orbit_coupling_included": true, "bare_ionisation_energy_eV": 7.28, "bare_electron_affinity_eV": 2.4}, "film": {"formula": "NiSi2", "space_group": "Fm-3m", "lattice_lengths_A": [5.375, 5.375, 5.375], "face": "(110)", "cells_in_the_ending": 1, "outer_planes_before_relaxing": "NiSi₂, NiSi₂ at 1.9 Å", "on_the_relaxed_bare_face": "each element's outermost atom lies at a depth of 0.0 Å for Si and 0.1 Å for Ni", "note": "The lattice lengths are the unstrained crystal's, and the bare levels the strained film's.", "bare_work_function_eV": 4.64}, "fit": "4 cells of NiSi₂(110) on 3 of ZnSiN₂(010), with [001] along [100], in 78.7 Å² and 228 atoms; the film is strained by −1.0% and −2.7% in the plane and +1.8% along its normal", "values": {"electron_barrier_eV": 2.01, "hole_barrier_eV": 2.87, "work_of_separation_J_per_m2": 1.75, "shortest_distance_across_A": 1.78, "interface_dipole_eV": 0.22}, "standard_errors": {}, "definitions": {"electron_barrier_eV": "The substrate's conduction edge less the Fermi level.", "hole_barrier_eV": "The Fermi level less the substrate's valence edge.", "work_of_separation_J_per_m2": "The energy to part the interface into two relaxed slabs, with the film still strained.", "shortest_distance_across_A": "The shortest distance between an atom of the substrate and one of the film.", "interface_dipole_eV": "How far joining raises the film's levels against the substrate's, from where a common vacuum level puts them."}, "search": ["the learned potential PET-MAD, with D3's dispersion, relaxed 32 placings of 2 pairs of endings, and has a work of separation of 1.72 J/m² for this one", "ZnSiN₂ ends, before relaxing and in one cell of its face, in ZnSiN, N at 0.3 Å, ZnSiN at 1.7 Å, N at 1.9 Å", "NiSi₂ ends, before relaxing and in one cell of its face, in NiSi₂, NiSi₂ at 1.9 Å"], "other_endings": ["in the same DFT with ZnSiN₂ ending in another arrangement of the same planes, which ranks 0.12 J/m² behind: electron barrier 1.98 eV, hole barrier 2.90 eV, dipole +0.29 eV and work of separation 1.72 J/m², with a bare ionisation energy of 7.25 eV for ZnSiN₂ and Si–N nearest across (its joined cell's furthest atom, of Ni, moved 0.55 Å)"], "bonding": "shortest distance across 1.78 Å (Si–N, the film's atom first); contacts within 1.17 times their covalent radii and 0.7 Å of both atoms' shortest: Si–N 6.4 per nm² at 1.78–1.88 Å, Si–Zn 3.8 per nm² at 2.31–2.51 Å, Si–Si 3.8 per nm² at 2.31–2.52 Å, Ni–Si 2.5 per nm² at 2.33–2.63 Å, Ni–Zn 2.5 per nm² at 2.46–2.51 Å", "structure": {"cell_A": [[0.0, 5.229, 0.0], [-15.056, 0.0, 0.0], [0.0, 0.0, 44.8]], "symbols": "N Si Zn N N Zn Si N N Si Zn N N Zn Si N N Si Zn N N Zn Si N N Si Zn N N Zn Si N N Si Zn N N Zn Si N N Si Zn N N Zn Si N N Si Zn N N Zn Si N N Si Zn N N Zn Si N N Si Zn N N Zn Si N N Si Zn N N Zn Si N N Si Zn N N Zn Si N N Si Zn N N Zn Si N N Si Zn N N Zn Si N N Si Zn N N Zn Si N N Si Zn N N Zn Si N N Si Zn N N Zn Si N N Si Zn N N Zn Si N N Si Zn N N Zn Si N Ni Si Si Ni Si Si Ni Si Si Ni Si Si Ni Si Si Ni Si Si Ni Si Si Ni Si Si Ni Si Si Ni Si Si Ni Si Si Ni Si Si Ni Si Si Ni Si Si Ni Si Si Ni Si Si Ni Si Si Ni Si Si Ni Si Si Ni Si Si Ni Si Si Ni Si Si Ni Si Si Ni Si Si Ni Si Si Ni Si Si Ni Si Si Ni Si Si", "substrate_atoms": 144, "positions_from_the_learned_potential_A": [[-7.02, 2.12, 6.98], [-7.61, 0.68, 7.49], [-10.16, 2.08, 7.27], [-9.24, 0.33, 7.38], [-6.74, 4.92, 8.57], [-7.54, 3.09, 8.66], [-5.0, 4.84, 8.73], [-9.56, 3.18, 8.91], [-9.57, 0.56, 10.15], [-5.03, 2.24, 10.31], [-7.53, 0.45, 10.35], [-6.77, 2.33, 10.45], [-9.27, 2.91, 11.7], [-10.04, 4.79, 11.87], [-7.53, 2.99, 11.86], [-7.05, 4.67, 12.03], [-7.05, 2.05, 13.25], [-7.53, 0.38, 13.42], [-10.04, 2.18, 13.43], [-9.27, 0.29, 13.59], [-6.76, 4.94, 14.82], [-7.53, 3.05, 14.98], [-5.02, 4.85, 14.98], [-9.56, 3.18, 15.15], [-9.56, 0.56, 16.38], [-5.02, 2.23, 16.54], [-7.53, 0.44, 16.55], [-6.76, 2.32, 16.71], [-9.27, 2.91, 17.94], [-10.04, 4.79, 18.1], [-7.53, 2.99, 18.11], [-7.05, 4.67, 18.27], [-7.04, 2.05, 19.5], [-7.53, 0.38, 19.66], [-10.05, 2.18, 19.64], [-9.27, 0.3, 19.81], [-6.76, 4.92, 21.06], [-7.56, 3.05, 21.19], [-5.03, 4.84, 21.23], [-9.6, 3.19, 21.33], [-9.56, 0.6, 22.57], [-5.02, 2.21, 22.81], [-7.54, 0.45, 22.76], [-6.74, 2.28, 22.93], [-9.27, 3.0, 24.04], [-9.81, 4.87, 24.31], [-7.6, 3.01, 24.22], [-7.06, 4.62, 24.43], [-2.0, 2.12, 6.98], [-2.59, 0.68, 7.49], [-5.14, 2.08, 7.27], [-4.22, 0.33, 7.38], [-1.72, 4.92, 8.57], [-2.52, 3.09, 8.66], [-15.04, 4.84, 8.73], [-4.54, 3.18, 8.91], [-4.55, 0.56, 10.15], [-0.01, 2.24, 10.31], [-2.51, 0.45, 10.35], [-1.75, 2.33, 10.45], [-4.25, 2.91, 11.7], [-5.02, 4.79, 11.87], [-2.51, 2.99, 11.86], [-2.03, 4.67, 12.03], [-2.03, 2.05, 13.25], [-2.51, 0.38, 13.42], [-5.02, 2.18, 13.43], [-4.25, 0.29, 13.59], [-1.74, 4.94, 14.82], [-2.51, 3.05, 14.98], [-0.0, 4.85, 14.98], [-4.54, 3.18, 15.15], [-4.54, 0.56, 16.38], [-0.0, 2.23, 16.54], [-2.51, 0.44, 16.55], [-1.74, 2.32, 16.71], [-4.25, 2.91, 17.94], [-5.02, 4.79, 18.1], [-2.51, 2.99, 18.11], [-2.03, 4.67, 18.27], [-2.03, 2.05, 19.5], [-2.51, 0.38, 19.66], [-5.02, 2.17, 19.67], [-4.25, 0.28, 19.84], [-1.73, 4.94, 21.07], [-2.51, 3.06, 21.19], [-15.05, 4.86, 21.21], [-4.53, 3.18, 21.44], [-4.55, 0.56, 22.62], [-15.02, 2.25, 22.75], [-2.55, 0.45, 22.75], [-1.7, 2.31, 22.9], [-4.2, 2.89, 24.23], [-5.08, 4.84, 24.36], [-2.4, 3.0, 24.29], [-2.2, 4.69, 24.48], [-12.03, 2.12, 6.98], [-12.63, 0.68, 7.49], [-0.12, 2.08, 7.27], [-14.26, 0.33, 7.38], [-11.76, 4.92, 8.57], [-12.56, 3.09, 8.66], [-10.02, 4.84, 8.73], [-14.58, 3.18, 8.91], [-14.58, 0.56, 10.15], [-10.05, 2.24, 10.31], [-12.55, 0.45, 10.35], [-11.78, 2.33, 10.45], [-14.29, 2.91, 11.7], [-0.0, 4.79, 11.87], [-12.55, 2.99, 11.86], [-12.07, 4.67, 12.03], [-12.07, 2.05, 13.25], [-12.55, 0.38, 13.42], [-15.06, 2.18, 13.43], [-14.29, 0.29, 13.59], [-11.78, 4.94, 14.82], [-12.55, 3.05, 14.98], [-10.04, 4.85, 14.98], [-14.58, 3.18, 15.15], [-14.58, 0.56, 16.38], [-10.04, 2.23, 16.54], [-12.55, 0.44, 16.55], [-11.78, 2.32, 16.71], [-14.29, 2.91, 17.94], [-15.06, 4.79, 18.1], [-12.55, 2.99, 18.11], [-12.07, 4.67, 18.27], [-12.08, 2.05, 19.5], [-12.55, 0.38, 19.67], [-15.05, 2.18, 19.65], [-14.29, 0.3, 19.82], [-11.8, 4.95, 21.09], [-12.53, 3.06, 21.21], [-10.05, 4.86, 21.2], [-14.56, 3.19, 21.38], [-14.56, 0.58, 22.62], [-10.06, 2.26, 22.74], [-12.51, 0.43, 22.88], [-11.8, 2.31, 22.97], [-14.28, 2.99, 24.17], [-0.14, 4.91, 24.26], [-12.48, 3.02, 24.39], [-11.99, 4.67, 24.56], [-9.24, 1.25, 37.71], [-11.12, 2.64, 37.82], [-11.12, 5.09, 37.82], [-11.12, 3.86, 35.74], [-9.24, 5.18, 35.89], [-9.24, 2.54, 35.89], [-9.24, 1.24, 33.92], [-11.12, 2.55, 33.92], [-11.12, 5.16, 33.91], [-11.12, 3.86, 32.01], [-9.24, 5.18, 32.01], [-9.24, 2.53, 32.01], [-9.24, 1.22, 30.11], [-11.11, 2.57, 30.08], [-11.12, 5.15, 30.08], [-11.13, 3.88, 28.15], [-9.2, 5.05, 28.25], [-9.26, 2.43, 28.13], [-9.33, 0.97, 26.39], [-11.05, 2.44, 26.33], [-11.35, 5.16, 26.15], [-13.0, 1.25, 37.71], [-14.88, 2.64, 37.82], [-14.88, 5.09, 37.82], [-14.89, 3.86, 35.74], [-13.01, 5.18, 35.89], [-13.0, 2.54, 35.89], [-13.01, 1.24, 33.92], [-14.89, 2.55, 33.92], [-14.89, 5.16, 33.91], [-14.89, 3.86, 32.01], [-13.01, 5.18, 32.01], [-13.01, 2.53, 32.01], [-13.01, 1.27, 30.11], [-14.91, 2.61, 30.07], [-14.89, 5.21, 30.15], [-14.91, 4.0, 28.23], [-13.0, 0.03, 28.17], [-13.03, 2.67, 28.28], [-13.04, 1.49, 26.47], [-14.85, 2.79, 25.94], [-14.91, 0.27, 26.47], [-1.71, 1.25, 37.71], [-3.59, 2.64, 37.82], [-3.59, 5.09, 37.82], [-3.6, 3.86, 35.74], [-1.71, 5.18, 35.89], [-1.71, 2.54, 35.89], [-1.72, 1.24, 33.92], [-3.6, 2.55, 33.92], [-3.6, 5.16, 33.91], [-3.6, 3.86, 32.01], [-1.71, 5.18, 32.01], [-1.71, 2.53, 32.01], [-1.74, 1.24, 30.09], [-3.59, 2.62, 30.0], [-3.6, 5.12, 30.03], [-3.58, 3.93, 27.85], [-1.74, 0.15, 28.02], [-1.7, 2.69, 28.28], [-1.75, 1.78, 26.26], [-3.93, 2.43, 26.01], [-3.16, 0.02, 25.93], [-5.48, 1.25, 37.71], [-7.36, 2.64, 37.82], [-7.36, 5.09, 37.82], [-7.36, 3.86, 35.74], [-5.48, 5.18, 35.89], [-5.48, 2.54, 35.89], [-5.48, 1.24, 33.92], [-7.36, 2.55, 33.92], [-7.36, 5.16, 33.91], [-7.36, 3.86, 32.01], [-5.48, 5.18, 32.01], [-5.48, 2.53, 32.01], [-5.47, 1.24, 30.12], [-7.36, 2.52, 30.11], [-7.36, 5.09, 30.05], [-7.36, 3.69, 28.11], [-5.51, 5.01, 28.34], [-5.41, 2.43, 28.12], [-5.34, 0.86, 26.49], [-7.26, 2.18, 26.36], [-7.37, 5.05, 26.12]], "relaxed_positions_A": [[-7.02, 2.12, 6.98], [-7.61, 0.68, 7.49], [-10.16, 2.08, 7.27], [-9.24, 0.33, 7.38], [-6.74, 4.92, 8.57], [-7.54, 3.09, 8.66], [-5.0, 4.84, 8.73], [-9.56, 3.18, 8.91], [-9.57, 0.56, 10.15], [-5.03, 2.24, 10.31], [-7.53, 0.45, 10.35], [-6.77, 2.33, 10.45], [-9.27, 2.91, 11.7], [-10.04, 4.79, 11.87], [-7.53, 2.99, 11.86], [-7.05, 4.67, 12.03], [-7.05, 2.05, 13.25], [-7.53, 0.38, 13.42], [-10.04, 2.18, 13.43], [-9.27, 0.29, 13.59], [-6.76, 4.94, 14.82], [-7.53, 3.05, 14.98], [-5.02, 4.85, 14.98], [-9.56, 3.18, 15.15], [-9.56, 0.56, 16.38], [-5.02, 2.23, 16.54], [-7.53, 0.44, 16.55], [-6.76, 2.32, 16.71], [-9.27, 2.91, 17.94], [-10.04, 4.79, 18.1], [-7.53, 2.99, 18.11], [-7.05, 4.67, 18.27], [-7.04, 2.05, 19.5], [-7.54, 0.38, 19.66], [-10.05, 2.18, 19.64], [-9.27, 0.3, 19.8], [-6.76, 4.92, 21.05], [-7.56, 3.05, 21.22], [-5.03, 4.84, 21.24], [-9.6, 3.19, 21.31], [-9.57, 0.61, 22.56], [-5.02, 2.21, 22.82], [-7.55, 0.45, 22.75], [-6.74, 2.28, 22.93], [-9.27, 3.02, 24.01], [-9.8, 4.9, 24.34], [-7.6, 3.0, 24.24], [-7.06, 4.63, 24.38], [-2.0, 2.12, 6.98], [-2.59, 0.68, 7.49], [-5.14, 2.08, 7.27], [-4.22, 0.33, 7.38], [-1.72, 4.92, 8.57], [-2.52, 3.09, 8.66], [-15.04, 4.84, 8.73], [-4.54, 3.18, 8.91], [-4.55, 0.56, 10.15], [-0.01, 2.24, 10.31], [-2.51, 0.45, 10.35], [-1.75, 2.33, 10.45], [-4.25, 2.91, 11.7], [-5.02, 4.79, 11.87], [-2.51, 2.99, 11.86], [-2.03, 4.67, 12.03], [-2.03, 2.05, 13.25], [-2.51, 0.38, 13.42], [-5.02, 2.18, 13.43], [-4.25, 0.29, 13.59], [-1.74, 4.94, 14.82], [-2.51, 3.05, 14.98], [-0.0, 4.85, 14.98], [-4.54, 3.18, 15.15], [-4.54, 0.56, 16.38], [-0.0, 2.23, 16.54], [-2.51, 0.44, 16.55], [-1.74, 2.32, 16.71], [-4.25, 2.91, 17.94], [-5.02, 4.79, 18.1], [-2.51, 2.99, 18.11], [-2.03, 4.67, 18.27], [-2.03, 2.05, 19.5], [-2.51, 0.38, 19.67], [-5.02, 2.18, 19.69], [-4.25, 0.28, 19.84], [-1.73, 4.94, 21.07], [-2.51, 3.06, 21.21], [-15.05, 4.85, 21.22], [-4.53, 3.17, 21.44], [-4.55, 0.55, 22.62], [-15.03, 2.24, 22.77], [-2.54, 0.44, 22.78], [-1.7, 2.32, 22.92], [-4.19, 2.88, 24.24], [-5.08, 4.84, 24.39], [-2.39, 2.99, 24.33], [-2.2, 4.69, 24.5], [-12.03, 2.12, 6.98], [-12.63, 0.68, 7.49], [-0.12, 2.08, 7.27], [-14.26, 0.33, 7.38], [-11.76, 4.92, 8.57], [-12.56, 3.09, 8.66], [-10.02, 4.84, 8.73], [-14.58, 3.18, 8.91], [-14.58, 0.56, 10.15], [-10.05, 2.24, 10.31], [-12.55, 0.45, 10.35], [-11.78, 2.33, 10.45], [-14.29, 2.91, 11.7], [-0.0, 4.79, 11.87], [-12.55, 2.99, 11.86], [-12.07, 4.67, 12.03], [-12.07, 2.05, 13.25], [-12.55, 0.38, 13.42], [-15.06, 2.18, 13.43], [-14.29, 0.29, 13.59], [-11.78, 4.94, 14.82], [-12.55, 3.05, 14.98], [-10.04, 4.85, 14.98], [-14.58, 3.18, 15.15], [-14.58, 0.56, 16.38], [-10.04, 2.23, 16.54], [-12.55, 0.44, 16.55], [-11.78, 2.32, 16.71], [-14.29, 2.91, 17.94], [-15.06, 4.79, 18.1], [-12.55, 2.99, 18.11], [-12.07, 4.67, 18.27], [-12.08, 2.05, 19.5], [-12.55, 0.38, 19.67], [-15.05, 2.18, 19.66], [-14.29, 0.3, 19.82], [-11.8, 4.96, 21.08], [-12.53, 3.06, 21.23], [-10.06, 4.86, 21.2], [-14.56, 3.19, 21.39], [-14.55, 0.57, 22.62], [-10.06, 2.27, 22.74], [-12.51, 0.43, 22.9], [-11.8, 2.32, 22.97], [-14.27, 2.96, 24.18], [-0.13, 4.9, 24.28], [-12.48, 3.03, 24.41], [-11.99, 4.67, 24.59], [-9.2, 1.23, 37.8], [-11.08, 2.61, 37.9], [-11.08, 5.07, 37.91], [-11.08, 3.84, 35.83], [-9.2, 5.15, 35.98], [-9.2, 2.52, 35.98], [-9.2, 1.22, 34.0], [-11.08, 2.53, 34.0], [-11.08, 5.14, 34.0], [-11.08, 3.84, 32.09], [-9.2, 5.16, 32.09], [-9.2, 2.51, 32.09], [-9.2, 1.21, 30.2], [-11.08, 2.56, 30.13], [-11.08, 5.13, 30.14], [-11.1, 3.87, 28.19], [-9.17, 5.06, 28.31], [-9.22, 2.42, 28.18], [-9.32, 0.97, 26.44], [-11.03, 2.42, 26.38], [-11.36, 5.16, 26.19], [-12.96, 1.23, 37.8], [-14.84, 2.61, 37.9], [-14.84, 5.07, 37.91], [-14.85, 3.84, 35.83], [-12.96, 5.15, 35.98], [-12.96, 2.52, 35.98], [-12.97, 1.22, 34.0], [-14.85, 2.53, 34.0], [-14.85, 5.14, 34.0], [-14.85, 3.84, 32.09], [-12.97, 5.16, 32.09], [-12.97, 2.51, 32.09], [-12.96, 1.25, 30.17], [-14.87, 2.59, 30.13], [-14.85, 5.17, 30.23], [-14.89, 3.99, 28.3], [-12.98, 0.02, 28.2], [-13.01, 2.66, 28.32], [-13.04, 1.5, 26.48], [-14.85, 2.78, 25.96], [-14.9, 0.24, 26.5], [-1.67, 1.23, 37.8], [-3.55, 2.61, 37.9], [-3.55, 5.07, 37.91], [-3.56, 3.84, 35.83], [-1.67, 5.15, 35.98], [-1.67, 2.52, 35.98], [-1.67, 1.22, 34.0], [-3.56, 2.53, 34.0], [-3.56, 5.14, 34.0], [-3.56, 3.84, 32.09], [-1.67, 5.16, 32.09], [-1.67, 2.51, 32.09], [-1.7, 1.2, 30.17], [-3.55, 2.59, 30.05], [-3.56, 5.08, 30.08], [-3.51, 3.86, 27.9], [-1.73, 0.15, 28.03], [-1.65, 2.64, 28.35], [-1.79, 1.83, 26.27], [-3.98, 2.41, 26.03], [-3.17, 0.03, 25.97], [-5.43, 1.23, 37.8], [-7.32, 2.61, 37.9], [-7.32, 5.07, 37.91], [-7.32, 3.84, 35.83], [-5.44, 5.15, 35.98], [-5.44, 2.52, 35.98], [-5.44, 1.22, 34.0], [-7.32, 2.53, 34.0], [-7.32, 5.14, 34.0], [-7.32, 3.84, 32.09], [-5.44, 5.16, 32.09], [-5.44, 2.51, 32.09], [-5.43, 1.24, 30.19], [-7.32, 2.53, 30.16], [-7.32, 5.08, 30.1], [-7.31, 3.7, 28.15], [-5.43, 5.01, 28.37], [-5.38, 2.4, 28.14], [-5.38, 0.85, 26.5], [-7.27, 2.19, 26.37], [-7.38, 5.06, 26.08]], "largest_force_eV_per_A": 0.044}, "run_times": ["structure search with the learned potential PET-MAD and D3 (228 atoms): 680 s on 16 vCPUs (Intel Xeon).", "r²SCAN+rVV10 potentials and edges of a bulk crystal in our DFT code (16 atoms): 5 s on 16 vCPUs (AMD EPYC).", "HSE06 band edges of a bulk crystal in our DFT code (16 atoms): 12 s on 16 vCPUs (Intel Xeon).", "r²SCAN+rVV10 relaxation of a slab in our DFT code, 5 runs (84 to 228 atoms): 258 to 1,529 s each on 16 vCPUs (Intel Xeon).", "r²SCAN+rVV10 single point of a slab in our DFT code, 5 runs (84 to 228 atoms): 75 to 900 s each on 16 vCPUs (Intel Xeon)."]}